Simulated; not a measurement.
{"formula": "AgPoBr4", "space_group": "Cccm", "property": "Bader charges", "method": {"name": "r²SCAN+rVV10, with Bader's analysis of the density", "program": "our DFT code", "known_error": "In our tests on over 100 crystals, our DFT code's and VASP's mean charges of an element differed by 0.01 e in the median, and by about 0.3 e at most, in perchlorates, where our DFT code's match a calculation with all the electrons."}, "notes": ["A Bader charge is not an oxidation state: in a salt it's usually smaller, and in an alloy it also counts how the atoms share the space.", "Our own script averages the atoms' charges, and gives any maximum of the density on a bond between two like atoms of a non-metal or metalloid to those atoms.", "Electrons between the atoms, as in an electride, count as an atom's unless the density has a maximum there.", "The values leave out spin–orbit coupling.", "The remaining notes are on the crystal's structure and ground state.", "Nearly all the compounds of Po from which the hull is built are copies of like elements' compounds, so a missing competing phase is likelier than usual."], "caution": "The crystal's structure or ground state is in some doubt; see the notes after the results.", "values": {"mean_charges_e": {"Ag": 0.52, "Po": 1.24, "Br": -0.44}, "mean_basin_volumes_Å3": {"Ag": 19.9, "Po": 24.7, "Br": 36.0}}, "structure": {"cell": {"a": 8.232, "b": 11.213, "c": 8.25}, "sites": [["Ag", "4a", 0, 0, 0.25], ["Po", "4e", 0.25, 0.25, 0], ["Br", "8h", 0, 0.2568, 0.25], ["Br", "8l", 0.2424, 0.0028, 0]], "relaxed_in": "r²SCAN+rVV10", "starting_structure": "a guess, made by putting other elements into another crystal's structure, with its cell estimated from like compounds, by learned potentials and a fit to DFT's volumes"}, "ground_state": {"method": "r²SCAN+rVV10", "program": "our DFT code", "energy_above_hull_meV_per_atom": 46, "magnetic_order": "none"}, "notes_on_the_results": {"notes": ["The remaining notes are on the crystal's structure and ground state.", "In our runs, under 1% of the halogen-rich crystals that began from a measured structure were metals without moments. So the real crystal may distort, split its valences or take moments, and have a gap, though HSE06 seldom opened one in such a metal's own structure."]}, "run_times": {"this_property": ["Our DFT code, r²SCAN+rVV10 single point with Bader charges (12 atoms, 240 k-points): 16 s on 16 vCPUs (Intel Xeon)."]}}